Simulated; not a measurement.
{"series": "Thermal ALD from TiCpCl3 and SiHCl3 and then H2", "what_changes": "the film or its face", "about": "These values are gathered from the members' own records, and the series may have further members that aren't given here. A pair of members is compared in the methods that have both. The methods disagree on it if two put it in opposite orders, each by more than any stated margin, and it's otherwise too close to tell if one is within that margin. Signs are counted likewise. A percentage is null where the mean size is within the margin. Agreement between methods doesn't show that they're right.", "quantities": [{"quantity": "the lowest temperature at which the film grows, limited or not, in K", "methods_and_checks": ["Our own mean-field simulations of thermal ALD on one face of the film, every 25 °C from 50 to 650 °C, with rate constants from plane-wave DFT: rev-vdW-DF2's structures and vibrations, and each functional's single points. Doses are 10 Pa of the precursor for 2 s and 100 Pa of each co-reactant for 10 s. optB88-vdW is close kin to rev-vdW-DF2, and RPBE has no dispersion, which can give a molecule a false barrier to landing. The model has only the film's own surface and buries free carbon only where a quantity says so, so it can miss the decomposition that ends a real window. It assumes that by-products never return, so that an uphill cycle can run, that a dose of Si or B limits itself, and that just one layer of a compound film can react in a cycle, and mixes freely. It also assumes that H and a co-reactant's own species don't crowd the precursor's, though in DFT's layers they do. Many windows rest on that, so a note gives rev-vdW-DF2's value with shared crowding where it differs. Each cycle has its own list of steps, whose choice can change a carbon-bearing precursor's growth hundreds of times, and decide whether there is any. A full layer can jam, since a step's products need their whole size in it, which can give a false lack of growth. Growth can be very sensitive to those sizes: making one residue 7% smaller cut one cycle's a hundredfold, and giving fragments that differ only in H their own sizes, in place of one, moved some onsets by over 200 K, in several functionals alike. Growth counts as the film's where it's near its composition, the precursor doesn't go on depositing with its residues, and no one foreign solid stays favoured, with over one atom a nm² of its foreign elements on the face, through all the doses (in unlimited growth, the precursor's) of the last cycle, or of most of the last ones where they swing. One usually is after some dose, so a real film may be impure. Growth doesn't count as self-limited where a longer dose of the precursor, or of a co-reactant with Al or Zn, was found to raise the deposit steeply, to several layers. All four functionals put every checked deposition from a halide, a carbonyl or RuO4 too far uphill, by about half of its enthalpy's mean size, so a lack of growth, or etching, may be false even where they agree. This model missed our pass mark against published processes (70% of each outcome right, and temperatures within 50 K, better than guessing their median and 75% in order). So did an earlier version, whose cases guided its changes. It ran at its own doses, on flat faces, and is fitted to no case, but wasn't built blind to any. Growth counted, self-limited or not, at any temperature that the paper tried, unless one foreign solid stayed favoured. The figures are rev-vdW-DF2's. Its new cases are too few for a pass. Of 6 processes that grew the metal, it grew it in 3, but all of those are just old cases with one more dose. In 6 that grew an oxide or a nitride, it grew no metal, but nothing else either. For 7 precursors, its temperatures of decomposition were a mean 219 K from the published ones (42% of the absolute temperature; +162 K with its sign), or 120 K (23%; +40 K) if their carbon can become graphite, against 85 K for guessing their median. Many of the published ones are only upper bounds, and one is disputed. On the old cases, which are no test of the changes, it grew the metal in 19 of the 24 that did (RPBE in 4, and rev-vdW-DF2 in 2 if every adsorbate crowds every other), and wrongly in 3 of the 11 that didn't. It was off by 78 K (16%; +58 K) in 18 lowest reported temperatures of growth, against 47 K for guessing, and by 267 K (50%; +255 K) in 8 of decomposition, or 126 K (24%; +37 K) with graphite, against 86 K. Temperatures outside 50 to 650 °C count as those ends, and without graphite 9 of the 15 precursors didn't decompose below 650 °C. Most of the processes that grew the metal burn the ligands of Ru, Rh or Ir, and none confirms the model's growth from a chloride, or of a silicide or an aluminide. The model also missed our pass mark on published processes for Co, Cu, Ni, Pt, W and four nitrides, with no silicide or aluminide among them. They were listed beforehand, but the model was then changed after runs on closely related cycles, and a few weren't calculated. In rev-vdW-DF2 it grew the metal in 13 of 15 that did (7 if every adsorbate crowds every other, and 4 in RPBE), though two of those were only a Cu precursor's own decomposition. The count stayed at 13 until more of nitrogen's steps were added, which made it 14, but that came after these results had been seen, so the gain is no test. It grew the metal in just 2 of 12 more that had been set aside as poorer tests. It grew a conducting nitride in 2 of 10 that did, and only from 450 °C. Of 28 that gave an oxide, another nitride or nothing, it wrongly grew the conductor in 11 (4 with that crowding), and nothing in 14. With O₂ or O₃ as the only co-reactant, all 12 processes of Co, Cu, Ni and W really gave oxides, but it gave the metal in 7. It was off by a mean 122 K (23% of the absolute temperature; +89 K with its sign) in 11 lowest reported temperatures of growth, most of all on the nitrides, against 79 K for guessing their median. In 11 temperatures of decomposition, many only bounds and none on Cu or Ni, it was off by 264 K (51%; +264 K), or 135 K (26%; +84 K) with graphite, against 66 K. Those figures count as 650 °C the 2 that didn't grow below that, and the 7 that didn't decompose (1 with graphite)."], "members": [{"member": "C49-TiSi₂(021)", "note": "The precursor's carbon has no sink in the model's main runs, so any that stays shuts the face, and limits the growth by assumption. A lack of deposition by the precursor alone, or a window's upper end, is therefore no sign that it's stable. In the other limit, if its carbon can also become graphite with no barrier, which may be too easy, the precursor alone first goes on depositing at 475 °C in rev-vdW-DF2. Only bare C atoms and chains become graphite, so any other fragments can jam the face, and delay that by over 100 K. Near or below the simulated amounts of Cl* and SiCl*, DFT's layers rebuild the face or react, so their saturation is unsure, and a real face may go on reacting."}, {"member": "C54-TiSi₂(111)", "note": "The precursor's carbon has no sink in the model's main runs, so any that stays shuts the face, and limits the growth by assumption. A lack of deposition by the precursor alone, or a window's upper end, is therefore no sign that it's stable. In the other limit, if its carbon can also become graphite with no barrier, which may be too easy, the precursor alone first goes on depositing at 475 °C in rev-vdW-DF2. Only bare C atoms and chains become graphite, so any other fragments can jam the face, and delay that by over 100 K. At 325 °C in r²SCAN+rVV10 the cycles don't settle, but swing, and their mean is given. Such swings need the model's uniform layer, and may not be real. In rev-vdW-DF2 at 50 to 125 and 250 to 400 °C a dose converts or removes nearly all of the main solid in the one layer within reach, so with a deeper reach it might go on. Near or below the simulated amounts of Si*, DFT's layers rebuild the face or react, so their saturation is unsure, and a real face may go on reacting."}, {"member": "C54-TiSi₂(131)", "note": "The cycles already deposit from 723 K in RPBE (solid SiC), and only the favouring of that solid keeps this from counting. How much of it would form wasn't calculated. The precursor's carbon has no sink in the model's main runs, so any that stays shuts the face, and limits the growth by assumption. A lack of deposition by the precursor alone, or a window's upper end, is therefore no sign that it's stable. In the other limit, if its carbon can also become graphite with no barrier, which may be too easy, the precursor alone first goes on depositing at 425 °C in rev-vdW-DF2. Only bare C atoms and chains become graphite, so any other fragments can jam the face, and delay that by over 100 K. Up to 400 °C the film is etched as TiCl4 in only some functionals (400 °C in rev-vdW-DF2; 300 to 325 and 375 to 400 °C in optB88-vdW), so that may be their error.", "r²SCAN+rVV10": 723.0, "RPBE": 773.0}, {"member": "TiSi(210)", "note": "The cycles already deposit from 648 K in r²SCAN+rVV10 (solid TiC), and only the favouring of that solid keeps this from counting. How much of it would form wasn't calculated. The precursor's carbon has no sink in the model's main runs, so any that stays shuts the face, and limits the growth by assumption. A lack of deposition by the precursor alone, or a window's upper end, is therefore no sign that it's stable. In the other limit, if its carbon can also become graphite with no barrier, which may be too easy, the precursor alone first goes on depositing at 350 °C in rev-vdW-DF2. Only bare C atoms and chains become graphite, so any other fragments can jam the face, and delay that by over 100 K. At 375 to 400 °C in rev-vdW-DF2; 375 to 400 °C in optB88-vdW the cycles don't settle, but swing, and their mean is given. Such swings need the model's uniform layer, and may not be real. Up to 400 °C the film is etched as TiCl4 in only some functionals (350 to 400 °C in optB88-vdW; 300 to 400 °C in RPBE), so that may be their error. In rev-vdW-DF2 at 275 to 300 and 350 to 400 °C a dose converts or removes nearly all of the main solid in the one layer within reach, so with a deeper reach it might go on.", "r²SCAN+rVV10": 748.0}, {"member": "Ti₅Si₃(0001)", "note": "The precursor's carbon has no sink in the model's main runs, so any that stays shuts the face, and limits the growth by assumption. A lack of deposition by the precursor alone, or a window's upper end, is therefore no sign that it's stable. In the other limit, if its carbon can also become graphite with no barrier, which may be too easy, the precursor alone still stops up to 650 °C in rev-vdW-DF2. Other residues, or fragments that don't reach bare C, can still shut the face, so that is no sign of stability either. In rev-vdW-DF2 at 300 to 400 °C a dose converts or removes nearly all of the main solid in the one layer within reach, so with a deeper reach it might go on."}]}, {"quantity": "the lowest temperature at which one dose of the precursor by itself leaves a C atom a nm² in broken ligands, in K", "methods_and_checks": ["Our own mean-field simulations of thermal ALD on one face of the film, every 25 °C from 50 to 650 °C, with rate constants from plane-wave DFT: rev-vdW-DF2's structures and vibrations, and each functional's single points. Doses are 10 Pa of the precursor for 2 s and 100 Pa of each co-reactant for 10 s. optB88-vdW is close kin to rev-vdW-DF2, and RPBE has no dispersion, which can give a molecule a false barrier to landing. The model has only the film's own surface and buries free carbon only where a quantity says so, so it can miss the decomposition that ends a real window. It assumes that by-products never return, so that an uphill cycle can run, that a dose of Si or B limits itself, and that just one layer of a compound film can react in a cycle, and mixes freely. It also assumes that H and a co-reactant's own species don't crowd the precursor's, though in DFT's layers they do. Many windows rest on that, so a note gives rev-vdW-DF2's value with shared crowding where it differs. Each cycle has its own list of steps, whose choice can change a carbon-bearing precursor's growth hundreds of times, and decide whether there is any. A full layer can jam, since a step's products need their whole size in it, which can give a false lack of growth. Growth can be very sensitive to those sizes: making one residue 7% smaller cut one cycle's a hundredfold, and giving fragments that differ only in H their own sizes, in place of one, moved some onsets by over 200 K, in several functionals alike. Growth counts as the film's where it's near its composition, the precursor doesn't go on depositing with its residues, and no one foreign solid stays favoured, with over one atom a nm² of its foreign elements on the face, through all the doses (in unlimited growth, the precursor's) of the last cycle, or of most of the last ones where they swing. One usually is after some dose, so a real film may be impure. Growth doesn't count as self-limited where a longer dose of the precursor, or of a co-reactant with Al or Zn, was found to raise the deposit steeply, to several layers. All four functionals put every checked deposition from a halide, a carbonyl or RuO4 too far uphill, by about half of its enthalpy's mean size, so a lack of growth, or etching, may be false even where they agree. This model missed our pass mark against published processes (70% of each outcome right, and temperatures within 50 K, better than guessing their median and 75% in order). So did an earlier version, whose cases guided its changes. It ran at its own doses, on flat faces, and is fitted to no case, but wasn't built blind to any. Growth counted, self-limited or not, at any temperature that the paper tried, unless one foreign solid stayed favoured. The figures are rev-vdW-DF2's. Its new cases are too few for a pass. Of 6 processes that grew the metal, it grew it in 3, but all of those are just old cases with one more dose. In 6 that grew an oxide or a nitride, it grew no metal, but nothing else either. For 7 precursors, its temperatures of decomposition were a mean 219 K from the published ones (42% of the absolute temperature; +162 K with its sign), or 120 K (23%; +40 K) if their carbon can become graphite, against 85 K for guessing their median. Many of the published ones are only upper bounds, and one is disputed. On the old cases, which are no test of the changes, it grew the metal in 19 of the 24 that did (RPBE in 4, and rev-vdW-DF2 in 2 if every adsorbate crowds every other), and wrongly in 3 of the 11 that didn't. It was off by 78 K (16%; +58 K) in 18 lowest reported temperatures of growth, against 47 K for guessing, and by 267 K (50%; +255 K) in 8 of decomposition, or 126 K (24%; +37 K) with graphite, against 86 K. Temperatures outside 50 to 650 °C count as those ends, and without graphite 9 of the 15 precursors didn't decompose below 650 °C. Most of the processes that grew the metal burn the ligands of Ru, Rh or Ir, and none confirms the model's growth from a chloride, or of a silicide or an aluminide. The model also missed our pass mark on published processes for Co, Cu, Ni, Pt, W and four nitrides, with no silicide or aluminide among them. They were listed beforehand, but the model was then changed after runs on closely related cycles, and a few weren't calculated. In rev-vdW-DF2 it grew the metal in 13 of 15 that did (7 if every adsorbate crowds every other, and 4 in RPBE), though two of those were only a Cu precursor's own decomposition. The count stayed at 13 until more of nitrogen's steps were added, which made it 14, but that came after these results had been seen, so the gain is no test. It grew the metal in just 2 of 12 more that had been set aside as poorer tests. It grew a conducting nitride in 2 of 10 that did, and only from 450 °C. Of 28 that gave an oxide, another nitride or nothing, it wrongly grew the conductor in 11 (4 with that crowding), and nothing in 14. With O₂ or O₃ as the only co-reactant, all 12 processes of Co, Cu, Ni and W really gave oxides, but it gave the metal in 7. It was off by a mean 122 K (23% of the absolute temperature; +89 K with its sign) in 11 lowest reported temperatures of growth, most of all on the nitrides, against 79 K for guessing their median. In 11 temperatures of decomposition, many only bounds and none on Cu or Ni, it was off by 264 K (51%; +264 K), or 135 K (26%; +84 K) with graphite, against 66 K. Those figures count as 650 °C the 2 that didn't grow below that, and the 7 that didn't decompose (1 with graphite)."], "members": [{"member": "C49-TiSi₂(021)", "note": "With shared crowding, 798 K. The precursor's carbon has no sink in the model's main runs, so any that stays shuts the face, and limits the growth by assumption. A lack of deposition by the precursor alone, or a window's upper end, is therefore no sign that it's stable. In the other limit, if its carbon can also become graphite with no barrier, which may be too easy, the precursor alone first goes on depositing at 475 °C in rev-vdW-DF2. Only bare C atoms and chains become graphite, so any other fragments can jam the face, and delay that by over 100 K. Near or below the simulated amounts of Cl*, DFT's layers rebuild the face or react, so their saturation is unsure, and a real face may go on reacting.", "rev-vdW-DF2": 598.0, "r²SCAN+rVV10": 598.0, "optB88-vdW": 573.0}, {"member": "C54-TiSi₂(111)", "note": "The precursor's carbon has no sink in the model's main runs, so any that stays shuts the face, and limits the growth by assumption. A lack of deposition by the precursor alone, or a window's upper end, is therefore no sign that it's stable. In the other limit, if its carbon can also become graphite with no barrier, which may be too easy, the precursor alone first goes on depositing at 475 °C in rev-vdW-DF2. Only bare C atoms and chains become graphite, so any other fragments can jam the face, and delay that by over 100 K.", "rev-vdW-DF2": 623.0, "r²SCAN+rVV10": 648.0}, {"member": "C54-TiSi₂(131)", "note": "With shared crowding, 573 K. The precursor's carbon has no sink in the model's main runs, so any that stays shuts the face, and limits the growth by assumption. A lack of deposition by the precursor alone, or a window's upper end, is therefore no sign that it's stable. In the other limit, if its carbon can also become graphite with no barrier, which may be too easy, the precursor alone first goes on depositing at 425 °C in rev-vdW-DF2. Only bare C atoms and chains become graphite, so any other fragments can jam the face, and delay that by over 100 K.", "rev-vdW-DF2": 423.0, "optB88-vdW": 423.0, "RPBE": 573.0}, {"member": "TiSi(210)", "note": "With shared crowding, 448 K. The precursor's carbon has no sink in the model's main runs, so any that stays shuts the face, and limits the growth by assumption. A lack of deposition by the precursor alone, or a window's upper end, is therefore no sign that it's stable. In the other limit, if its carbon can also become graphite with no barrier, which may be too easy, the precursor alone first goes on depositing at 350 °C in rev-vdW-DF2. Only bare C atoms and chains become graphite, so any other fragments can jam the face, and delay that by over 100 K.", "r²SCAN+rVV10": 448.0, "RPBE": 748.0}, {"member": "Ti₅Si₃(0001)", "note": "Perhaps lower in rev-vdW-DF2, r²SCAN+rVV10, optB88-vdW and RPBE. The precursor's carbon has no sink in the model's main runs, so any that stays shuts the face, and limits the growth by assumption. A lack of deposition by the precursor alone, or a window's upper end, is therefore no sign that it's stable. In the other limit, if its carbon can also become graphite with no barrier, which may be too easy, the precursor alone still stops up to 650 °C in rev-vdW-DF2. Other residues, or fragments that don't reach bare C, can still shut the face, so that is no sign of stability either.", "rev-vdW-DF2": 323.0, "r²SCAN+rVV10": 323.0, "optB88-vdW": 323.0, "RPBE": 323.0}]}, {"quantity": "the lowest temperature at which the precursor by itself goes on depositing if its carbon can also become graphite with no barrier, in K", "methods_and_checks": ["Our own mean-field simulations of thermal ALD on one face of the film, every 25 °C from 50 to 650 °C, with rate constants from plane-wave DFT: rev-vdW-DF2's structures and vibrations, and each functional's single points. Doses are 10 Pa of the precursor for 2 s and 100 Pa of each co-reactant for 10 s. optB88-vdW is close kin to rev-vdW-DF2, and RPBE has no dispersion, which can give a molecule a false barrier to landing. The model has only the film's own surface and buries free carbon only where a quantity says so, so it can miss the decomposition that ends a real window. It assumes that by-products never return, so that an uphill cycle can run, that a dose of Si or B limits itself, and that just one layer of a compound film can react in a cycle, and mixes freely. It also assumes that H and a co-reactant's own species don't crowd the precursor's, though in DFT's layers they do. Many windows rest on that, so a note gives rev-vdW-DF2's value with shared crowding where it differs. Each cycle has its own list of steps, whose choice can change a carbon-bearing precursor's growth hundreds of times, and decide whether there is any. A full layer can jam, since a step's products need their whole size in it, which can give a false lack of growth. Growth can be very sensitive to those sizes: making one residue 7% smaller cut one cycle's a hundredfold, and giving fragments that differ only in H their own sizes, in place of one, moved some onsets by over 200 K, in several functionals alike. Growth counts as the film's where it's near its composition, the precursor doesn't go on depositing with its residues, and no one foreign solid stays favoured, with over one atom a nm² of its foreign elements on the face, through all the doses (in unlimited growth, the precursor's) of the last cycle, or of most of the last ones where they swing. One usually is after some dose, so a real film may be impure. Growth doesn't count as self-limited where a longer dose of the precursor, or of a co-reactant with Al or Zn, was found to raise the deposit steeply, to several layers. All four functionals put every checked deposition from a halide, a carbonyl or RuO4 too far uphill, by about half of its enthalpy's mean size, so a lack of growth, or etching, may be false even where they agree. This model missed our pass mark against published processes (70% of each outcome right, and temperatures within 50 K, better than guessing their median and 75% in order). So did an earlier version, whose cases guided its changes. It ran at its own doses, on flat faces, and is fitted to no case, but wasn't built blind to any. Growth counted, self-limited or not, at any temperature that the paper tried, unless one foreign solid stayed favoured. The figures are rev-vdW-DF2's. Its new cases are too few for a pass. Of 6 processes that grew the metal, it grew it in 3, but all of those are just old cases with one more dose. In 6 that grew an oxide or a nitride, it grew no metal, but nothing else either. For 7 precursors, its temperatures of decomposition were a mean 219 K from the published ones (42% of the absolute temperature; +162 K with its sign), or 120 K (23%; +40 K) if their carbon can become graphite, against 85 K for guessing their median. Many of the published ones are only upper bounds, and one is disputed. On the old cases, which are no test of the changes, it grew the metal in 19 of the 24 that did (RPBE in 4, and rev-vdW-DF2 in 2 if every adsorbate crowds every other), and wrongly in 3 of the 11 that didn't. It was off by 78 K (16%; +58 K) in 18 lowest reported temperatures of growth, against 47 K for guessing, and by 267 K (50%; +255 K) in 8 of decomposition, or 126 K (24%; +37 K) with graphite, against 86 K. Temperatures outside 50 to 650 °C count as those ends, and without graphite 9 of the 15 precursors didn't decompose below 650 °C. Most of the processes that grew the metal burn the ligands of Ru, Rh or Ir, and none confirms the model's growth from a chloride, or of a silicide or an aluminide. The model also missed our pass mark on published processes for Co, Cu, Ni, Pt, W and four nitrides, with no silicide or aluminide among them. They were listed beforehand, but the model was then changed after runs on closely related cycles, and a few weren't calculated. In rev-vdW-DF2 it grew the metal in 13 of 15 that did (7 if every adsorbate crowds every other, and 4 in RPBE), though two of those were only a Cu precursor's own decomposition. The count stayed at 13 until more of nitrogen's steps were added, which made it 14, but that came after these results had been seen, so the gain is no test. It grew the metal in just 2 of 12 more that had been set aside as poorer tests. It grew a conducting nitride in 2 of 10 that did, and only from 450 °C. Of 28 that gave an oxide, another nitride or nothing, it wrongly grew the conductor in 11 (4 with that crowding), and nothing in 14. With O₂ or O₃ as the only co-reactant, all 12 processes of Co, Cu, Ni and W really gave oxides, but it gave the metal in 7. It was off by a mean 122 K (23% of the absolute temperature; +89 K with its sign) in 11 lowest reported temperatures of growth, most of all on the nitrides, against 79 K for guessing their median. In 11 temperatures of decomposition, many only bounds and none on Cu or Ni, it was off by 264 K (51%; +264 K), or 135 K (26%; +84 K) with graphite, against 66 K. Those figures count as 650 °C the 2 that didn't grow below that, and the 7 that didn't decompose (1 with graphite)."], "members": [{"member": "C49-TiSi₂(021)", "note": "No temperature can be given in RPBE. The precursor's carbon has no sink in the model's main runs, so any that stays shuts the face, and limits the growth by assumption. A lack of deposition by the precursor alone, or a window's upper end, is therefore no sign that it's stable. In the other limit, if its carbon can also become graphite with no barrier, which may be too easy, the precursor alone first goes on depositing at 475 °C in rev-vdW-DF2. Only bare C atoms and chains become graphite, so any other fragments can jam the face, and delay that by over 100 K. Near or below the simulated amounts of Cl*, DFT's layers rebuild the face or react, so their saturation is unsure, and a real face may go on reacting.", "rev-vdW-DF2": 748.0, "r²SCAN+rVV10": 623.0, "optB88-vdW": 573.0}, {"member": "C54-TiSi₂(111)", "note": "No temperature can be given in RPBE. The precursor's carbon has no sink in the model's main runs, so any that stays shuts the face, and limits the growth by assumption. A lack of deposition by the precursor alone, or a window's upper end, is therefore no sign that it's stable. In the other limit, if its carbon can also become graphite with no barrier, which may be too easy, the precursor alone first goes on depositing at 475 °C in rev-vdW-DF2. Only bare C atoms and chains become graphite, so any other fragments can jam the face, and delay that by over 100 K.", "rev-vdW-DF2": 748.0, "r²SCAN+rVV10": 773.0, "optB88-vdW": 723.0}, {"member": "C54-TiSi₂(131)", "note": "The precursor's carbon has no sink in the model's main runs, so any that stays shuts the face, and limits the growth by assumption. A lack of deposition by the precursor alone, or a window's upper end, is therefore no sign that it's stable. In the other limit, if its carbon can also become graphite with no barrier, which may be too easy, the precursor alone first goes on depositing at 425 °C in rev-vdW-DF2. Only bare C atoms and chains become graphite, so any other fragments can jam the face, and delay that by over 100 K.", "rev-vdW-DF2": 698.0, "r²SCAN+rVV10": 748.0, "optB88-vdW": 698.0, "RPBE": 748.0}, {"member": "TiSi(210)", "note": "The precursor's carbon has no sink in the model's main runs, so any that stays shuts the face, and limits the growth by assumption. A lack of deposition by the precursor alone, or a window's upper end, is therefore no sign that it's stable. In the other limit, if its carbon can also become graphite with no barrier, which may be too easy, the precursor alone first goes on depositing at 350 °C in rev-vdW-DF2. Only bare C atoms and chains become graphite, so any other fragments can jam the face, and delay that by over 100 K.", "rev-vdW-DF2": 623.0, "r²SCAN+rVV10": 648.0, "optB88-vdW": 623.0, "RPBE": 773.0}, {"member": "Ti₅Si₃(0001)", "note": "No temperature can be given in rev-vdW-DF2, r²SCAN+rVV10, optB88-vdW and RPBE. The precursor's carbon has no sink in the model's main runs, so any that stays shuts the face, and limits the growth by assumption. A lack of deposition by the precursor alone, or a window's upper end, is therefore no sign that it's stable. In the other limit, if its carbon can also become graphite with no barrier, which may be too easy, the precursor alone still stops up to 650 °C in rev-vdW-DF2. Other residues, or fragments that don't reach bare C, can still shut the face, so that is no sign of stability either."}], "agreement": {"margin": 25.0, "all methods but RPBE": {"on_each_member's_sign": {"agree": 4, "disagree": 0}, "on_each_pair's_order": {"agree": 2, "disagree": 2, "too_close_to_tell": 2}}, "all methods": {"on_each_member's_sign": {"agree": 4, "disagree": 0}, "on_each_pair's_order": {"agree": 1, "disagree": 2, "too_close_to_tell": 3}}, "r²SCAN+rVV10 against rev-vdW-DF2": {"on_each_member's_sign": {"agree": 4, "disagree": 0}, "on_each_pair's_order": {"agree": 2, "disagree": 1, "too_close_to_tell": 3}, "mean_difference": -6.25, "mean_absolute_difference_as_percent_of_the_mean_size": 8.0, "mean_absolute_difference_in_changes_between_members_as_percent_of_their_mean_size": 123.5}, "optB88-vdW against rev-vdW-DF2": {"on_each_member's_sign": {"agree": 4, "disagree": 0}, "on_each_pair's_order": {"agree": 2, "disagree": 2, "too_close_to_tell": 2}, "mean_difference": -50.0, "mean_absolute_difference_as_percent_of_the_mean_size": 7.1, "mean_absolute_difference_in_changes_between_members_as_percent_of_their_mean_size": 129.4}, "RPBE against rev-vdW-DF2": {"on_each_member's_sign": {"agree": 2, "disagree": 0}, "on_each_pair's_order": {"agree": 0, "disagree": 0, "too_close_to_tell": 1}, "mean_difference": 100.0, "mean_absolute_difference_as_percent_of_the_mean_size": 15.1, "mean_absolute_difference_in_changes_between_members_as_percent_of_their_mean_size": 133.3}}}, {"quantity": "the width of the film's window of self-limited growth up to 400 °C, in K (25 for each temperature in it)", "methods_and_checks": ["Our own mean-field simulations of thermal ALD on one face of the film, every 25 °C from 50 to 650 °C, with rate constants from plane-wave DFT: rev-vdW-DF2's structures and vibrations, and each functional's single points. Doses are 10 Pa of the precursor for 2 s and 100 Pa of each co-reactant for 10 s. optB88-vdW is close kin to rev-vdW-DF2, and RPBE has no dispersion, which can give a molecule a false barrier to landing. The model has only the film's own surface and buries free carbon only where a quantity says so, so it can miss the decomposition that ends a real window. It assumes that by-products never return, so that an uphill cycle can run, that a dose of Si or B limits itself, and that just one layer of a compound film can react in a cycle, and mixes freely. It also assumes that H and a co-reactant's own species don't crowd the precursor's, though in DFT's layers they do. Many windows rest on that, so a note gives rev-vdW-DF2's value with shared crowding where it differs. Each cycle has its own list of steps, whose choice can change a carbon-bearing precursor's growth hundreds of times, and decide whether there is any. A full layer can jam, since a step's products need their whole size in it, which can give a false lack of growth. Growth can be very sensitive to those sizes: making one residue 7% smaller cut one cycle's a hundredfold, and giving fragments that differ only in H their own sizes, in place of one, moved some onsets by over 200 K, in several functionals alike. Growth counts as the film's where it's near its composition, the precursor doesn't go on depositing with its residues, and no one foreign solid stays favoured, with over one atom a nm² of its foreign elements on the face, through all the doses (in unlimited growth, the precursor's) of the last cycle, or of most of the last ones where they swing. One usually is after some dose, so a real film may be impure. Growth doesn't count as self-limited where a longer dose of the precursor, or of a co-reactant with Al or Zn, was found to raise the deposit steeply, to several layers. All four functionals put every checked deposition from a halide, a carbonyl or RuO4 too far uphill, by about half of its enthalpy's mean size, so a lack of growth, or etching, may be false even where they agree. This model missed our pass mark against published processes (70% of each outcome right, and temperatures within 50 K, better than guessing their median and 75% in order). So did an earlier version, whose cases guided its changes. It ran at its own doses, on flat faces, and is fitted to no case, but wasn't built blind to any. Growth counted, self-limited or not, at any temperature that the paper tried, unless one foreign solid stayed favoured. The figures are rev-vdW-DF2's. Its new cases are too few for a pass. Of 6 processes that grew the metal, it grew it in 3, but all of those are just old cases with one more dose. In 6 that grew an oxide or a nitride, it grew no metal, but nothing else either. For 7 precursors, its temperatures of decomposition were a mean 219 K from the published ones (42% of the absolute temperature; +162 K with its sign), or 120 K (23%; +40 K) if their carbon can become graphite, against 85 K for guessing their median. Many of the published ones are only upper bounds, and one is disputed. On the old cases, which are no test of the changes, it grew the metal in 19 of the 24 that did (RPBE in 4, and rev-vdW-DF2 in 2 if every adsorbate crowds every other), and wrongly in 3 of the 11 that didn't. It was off by 78 K (16%; +58 K) in 18 lowest reported temperatures of growth, against 47 K for guessing, and by 267 K (50%; +255 K) in 8 of decomposition, or 126 K (24%; +37 K) with graphite, against 86 K. Temperatures outside 50 to 650 °C count as those ends, and without graphite 9 of the 15 precursors didn't decompose below 650 °C. Most of the processes that grew the metal burn the ligands of Ru, Rh or Ir, and none confirms the model's growth from a chloride, or of a silicide or an aluminide. The model also missed our pass mark on published processes for Co, Cu, Ni, Pt, W and four nitrides, with no silicide or aluminide among them. They were listed beforehand, but the model was then changed after runs on closely related cycles, and a few weren't calculated. In rev-vdW-DF2 it grew the metal in 13 of 15 that did (7 if every adsorbate crowds every other, and 4 in RPBE), though two of those were only a Cu precursor's own decomposition. The count stayed at 13 until more of nitrogen's steps were added, which made it 14, but that came after these results had been seen, so the gain is no test. It grew the metal in just 2 of 12 more that had been set aside as poorer tests. It grew a conducting nitride in 2 of 10 that did, and only from 450 °C. Of 28 that gave an oxide, another nitride or nothing, it wrongly grew the conductor in 11 (4 with that crowding), and nothing in 14. With O₂ or O₃ as the only co-reactant, all 12 processes of Co, Cu, Ni and W really gave oxides, but it gave the metal in 7. It was off by a mean 122 K (23% of the absolute temperature; +89 K with its sign) in 11 lowest reported temperatures of growth, most of all on the nitrides, against 79 K for guessing their median. In 11 temperatures of decomposition, many only bounds and none on Cu or Ni, it was off by 264 K (51%; +264 K), or 135 K (26%; +84 K) with graphite, against 66 K. Those figures count as 650 °C the 2 that didn't grow below that, and the 7 that didn't decompose (1 with graphite)."], "members": [{"member": "C49-TiSi₂(021)", "note": "The precursor's carbon has no sink in the model's main runs, so any that stays shuts the face, and limits the growth by assumption. A lack of deposition by the precursor alone, or a window's upper end, is therefore no sign that it's stable. In the other limit, if its carbon can also become graphite with no barrier, which may be too easy, the precursor alone first goes on depositing at 475 °C in rev-vdW-DF2. Only bare C atoms and chains become graphite, so any other fragments can jam the face, and delay that by over 100 K. Near or below the simulated amounts of Cl* and SiCl*, DFT's layers rebuild the face or react, so their saturation is unsure, and a real face may go on reacting.", "rev-vdW-DF2": 0.0, "r²SCAN+rVV10": 0.0, "optB88-vdW": 0.0, "RPBE": 0.0}, {"member": "C54-TiSi₂(111)", "note": "The precursor's carbon has no sink in the model's main runs, so any that stays shuts the face, and limits the growth by assumption. A lack of deposition by the precursor alone, or a window's upper end, is therefore no sign that it's stable. In the other limit, if its carbon can also become graphite with no barrier, which may be too easy, the precursor alone first goes on depositing at 475 °C in rev-vdW-DF2. Only bare C atoms and chains become graphite, so any other fragments can jam the face, and delay that by over 100 K. At 325 °C in r²SCAN+rVV10 the cycles don't settle, but swing, and their mean is given. Such swings need the model's uniform layer, and may not be real. In rev-vdW-DF2 at 50 to 125 and 250 to 400 °C a dose converts or removes nearly all of the main solid in the one layer within reach, so with a deeper reach it might go on. Near or below the simulated amounts of Si*, DFT's layers rebuild the face or react, so their saturation is unsure, and a real face may go on reacting.", "rev-vdW-DF2": 0.0, "r²SCAN+rVV10": 0.0, "optB88-vdW": 0.0, "RPBE": 0.0}, {"member": "C54-TiSi₂(131)", "note": "The precursor's carbon has no sink in the model's main runs, so any that stays shuts the face, and limits the growth by assumption. A lack of deposition by the precursor alone, or a window's upper end, is therefore no sign that it's stable. In the other limit, if its carbon can also become graphite with no barrier, which may be too easy, the precursor alone first goes on depositing at 425 °C in rev-vdW-DF2. Only bare C atoms and chains become graphite, so any other fragments can jam the face, and delay that by over 100 K. Up to 400 °C the film is etched as TiCl4 in only some functionals (400 °C in rev-vdW-DF2; 300 to 325 and 375 to 400 °C in optB88-vdW), so that may be their error.", "rev-vdW-DF2": 0.0, "r²SCAN+rVV10": 0.0, "optB88-vdW": 0.0, "RPBE": 0.0}, {"member": "TiSi(210)", "note": "The precursor's carbon has no sink in the model's main runs, so any that stays shuts the face, and limits the growth by assumption. A lack of deposition by the precursor alone, or a window's upper end, is therefore no sign that it's stable. In the other limit, if its carbon can also become graphite with no barrier, which may be too easy, the precursor alone first goes on depositing at 350 °C in rev-vdW-DF2. Only bare C atoms and chains become graphite, so any other fragments can jam the face, and delay that by over 100 K. At 375 to 400 °C in rev-vdW-DF2; 375 to 400 °C in optB88-vdW the cycles don't settle, but swing, and their mean is given. Such swings need the model's uniform layer, and may not be real. Up to 400 °C the film is etched as TiCl4 in only some functionals (350 to 400 °C in optB88-vdW; 300 to 400 °C in RPBE), so that may be their error. In rev-vdW-DF2 at 275 to 300 and 350 to 400 °C a dose converts or removes nearly all of the main solid in the one layer within reach, so with a deeper reach it might go on.", "rev-vdW-DF2": 0.0, "r²SCAN+rVV10": 0.0, "optB88-vdW": 0.0, "RPBE": 0.0}, {"member": "Ti₅Si₃(0001)", "note": "The precursor's carbon has no sink in the model's main runs, so any that stays shuts the face, and limits the growth by assumption. A lack of deposition by the precursor alone, or a window's upper end, is therefore no sign that it's stable. In the other limit, if its carbon can also become graphite with no barrier, which may be too easy, the precursor alone still stops up to 650 °C in rev-vdW-DF2. Other residues, or fragments that don't reach bare C, can still shut the face, so that is no sign of stability either. In rev-vdW-DF2 at 300 to 400 °C a dose converts or removes nearly all of the main solid in the one layer within reach, so with a deeper reach it might go on.", "rev-vdW-DF2": 0.0, "r²SCAN+rVV10": 0.0, "optB88-vdW": 0.0, "RPBE": 0.0}], "agreement": {"margin": 25.0, "all methods but RPBE": {"on_each_member's_sign": {"agree": 0, "disagree": 0, "too_close_to_tell": 5}, "on_each_pair's_order": {"agree": 0, "disagree": 0, "too_close_to_tell": 10}}, "all methods": {"on_each_member's_sign": {"agree": 0, "disagree": 0, "too_close_to_tell": 5}, "on_each_pair's_order": {"agree": 0, "disagree": 0, "too_close_to_tell": 10}}, "r²SCAN+rVV10 against rev-vdW-DF2": {"on_each_member's_sign": {"agree": 0, "disagree": 0, "too_close_to_tell": 5}, "on_each_pair's_order": {"agree": 0, "disagree": 0, "too_close_to_tell": 10}, "mean_difference": 0.0, "mean_absolute_difference_as_percent_of_the_mean_size": null, "mean_absolute_difference_in_changes_between_members_as_percent_of_their_mean_size": null}, "optB88-vdW against rev-vdW-DF2": {"on_each_member's_sign": {"agree": 0, "disagree": 0, "too_close_to_tell": 5}, "on_each_pair's_order": {"agree": 0, "disagree": 0, "too_close_to_tell": 10}, "mean_difference": 0.0, "mean_absolute_difference_as_percent_of_the_mean_size": null, "mean_absolute_difference_in_changes_between_members_as_percent_of_their_mean_size": null}, "RPBE against rev-vdW-DF2": {"on_each_member's_sign": {"agree": 0, "disagree": 0, "too_close_to_tell": 5}, "on_each_pair's_order": {"agree": 0, "disagree": 0, "too_close_to_tell": 10}, "mean_difference": 0.0, "mean_absolute_difference_as_percent_of_the_mean_size": null, "mean_absolute_difference_in_changes_between_members_as_percent_of_their_mean_size": null}}}]}